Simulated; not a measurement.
{"property": "how strain changes a point defect's energies", "host": "diamond", "formula": "C", "defect": "a vacancy of C", "symbol": "v_C", "method": "Plane-wave PAW DFT, in a supercell of 256 sites with one k-point away from Γ, Gaussian smearing of 0.01 eV and no symmetry, at 0 K and without vibrations, dispersion or spin–orbit coupling. Each charge starts from its own lowest site, structure and spin, which a search of many sites, rebonded shapes and random moves had found in r²SCAN and HSE06, without strain and with an older build. Other low shapes or spins were tried again here, and any that came lower was taken. HSE06 relaxed the atoms to 0.005 eV/Å without strain, and to 0.01 at each strain of the series. DD-r²SCAN and r²SCAN each moved the atoms again, without strain. Each method has its own lattice and elastic constants, and its cutoff's middle is 390 eV in HSE06, 450 eV in DD-r²SCAN and 450 eV in r²SCAN. DD-r²SCAN is a dielectric-dependent global hybrid on r²SCAN, whose 17.3% of exact exchange is the inverse of r²SCAN's optical permittivity. G₀W₀ gives only the slope of the host's gap, on r²SCAN's orbitals and lattice and among 6×6×6 k-points. Each relaxed cell was searched for lower electronic states, with an open shell's net spin held. A strained one starts from the unstrained structure and magnetic order, so another form may come lower under strain. Dipoles come from the stress less the perfect supercell's, averaged over the defect's own symmetry. Charged formation energies have Kumagai and Oba's correction, with r²SCAN's static permittivity and its slope in the strain. Their dipoles take the band edge's own slope, in place of the program's estimated offset.", "known_error": "Against measurements, and as a share of their mean size, HSE06 missed the volumes of 12 dopants in Si, Ge, GaAs and diamond by 20% on average, the pressure shifts of 16 levels in Si, Ge, GaAs and InP by 19%, and the traceless dipoles of 6 defects in Si and diamond by 26%, with every clear sign right. Most of those levels' shifts are largely the band's own. No other host was checked, and so no oxide or nitride.", "definitions": "Strain and stress are positive in tension. The conventional cell's a lies along x and its b in the plane of x and y, and tensors are listed as xx, yy, zz, yz, xz and xy. The elastic dipole is minus the formation energy's slope in the strain, with the atoms' chemical potentials fixed. The relaxation volume is that energy's slope in the pressure, where 1 Å³ is 6.24 meV/GPa. It's the crystal's change of volume at a fixed number of sites. An atom's listed neighbours are only its nearest, and may leave out bonds that are over about a tenth longer. So these volumes and the series leave out the new site that a vacancy's atom may take elsewhere, which its formation volume and enthalpy would include. A charged defect's values depend on where its electrons go, and have the Fermi level tied to the valence band's top unless they name the conduction band. Where a strain splits either edge, dipoles and slopes take its mean, while the series takes the highest valence state and the lowest conduction one. Under biaxial strain the crystal is a film on the named plane with a free face, and under uniaxial stress a bar along the named direction with free sides, both by linear elasticity. Slopes are for the printed orientation under each equivalent plane or direction. The series takes at each sign the one that lowers the energy most, as if the defect could turn. Each charge is oriented and turned by itself, so the difference of two charges' printed slopes needn't be a level's.", "notes": ["At the charge 0: Another spin lay close in the search, so the spin is uncertain.", "By the search it can also take the charge -2 and +2, at which it wasn't strained."], "host_crystal": {"space_group": "Fd-3m", "a_b_c_Å": {"HSE06": [3.545, 3.545, 3.545], "DD-r²SCAN": [3.546, 3.546, 3.546], "r²SCAN": [3.56, 3.56, 3.56]}, "volume_per_atom_Å3": {"HSE06": 5.57, "DD-r²SCAN": 5.57, "r²SCAN": 5.64}, "bulk_modulus_GPa": {"HSE06": 471, "DD-r²SCAN": 471, "r²SCAN": 451}, "elastic_constants_in_HSE06_GPa": {"C11": 1138, "C12": 137, "C44": 609}, "band_gap_eV": {"HSE06": 5.33, "DD-r²SCAN": 5.62, "r²SCAN": 4.36}, "gap_under_pressure_meV_per_GPa": {"HSE06": 5.3, "DD-r²SCAN": 5.4, "r²SCAN": 5.1, "G₀W₀": 6.2}, "dipole_to_add_per_unit_charge_for_the_conduction_band_in_HSE06_eV": [2.5, 2.5, 2.5, 0.0, 0.0, 0.0]}, "states": [{"charge": 1, "net_spin_μB": 1, "structure_in_HSE06": {"point_group_within_0.04_Å": "mm2", "in_words": "A site of C, which in the perfect crystal has 4 neighbours at a mean 1.53 Å, is empty, with 4 C at 1.66 to 1.67 Å from its middle. The largest moments, in μB, are 0.40 on C and 0.40 on C.", "nearest_atoms_Å": ["C -0.96 0.96 -0.96", "C 0.96 0.96 0.96", "C -0.98 -0.94 0.98", "C 0.98 -0.94 -0.98"]}, "elastic_dipole_eV": {"HSE06": [3.4, -1.1, 3.4, 0.0, -4.1, 0.0], "DD-r²SCAN": [3.7, -0.5, 3.7, 0.0, -3.8, 0.0], "r²SCAN": [3.5, -0.7, 3.5, 0.0, -3.8, 0.0]}, "relaxation_volume_Å3": {"HSE06": 0.7, "DD-r²SCAN": 0.8, "r²SCAN": 0.8}, "relaxation_volume_with_the_Fermi_level_at_the_conduction_band_Å3": {"HSE06": 1.5, "DD-r²SCAN": 1.6, "r²SCAN": 1.6}, "slopes_of_the_formation_energy": {"meV_per_%_of_biaxial_strain": {"(0 0 1), (1 0 0)": {"HSE06": -15, "DD-r²SCAN": -23, "r²SCAN": -21}, "(0 1 0)": {"HSE06": -71, "DD-r²SCAN": -75, "r²SCAN": -72}}, "meV_per_%_of_strain_under_uniaxial_stress": {"[1 1 0], [1 -1 0], [0 1 1], [0 1 -1]": {"HSE06": -7, "DD-r²SCAN": -12, "r²SCAN": -10}, "[1 0 -1]": {"HSE06": -77, "DD-r²SCAN": -76, "r²SCAN": -74}, "[1 0 1]": {"HSE06": 6, "DD-r²SCAN": 2, "r²SCAN": 3}}}}, {"charge": 0, "net_spin_μB": 0, "structure_in_HSE06": {"point_group_within_0.04_Å": "-42m", "in_words": "A site of C, which in the perfect crystal has 4 neighbours at a mean 1.53 Å, is empty, with 4 C at 1.65 Å from its middle. The largest moments, in μB, are 0.44 on C, 0.44 on C, -0.44 on C and -0.44 on C.", "nearest_atoms_Å": ["C -0.93 0.96 -0.96", "C -0.93 -0.97 0.97", "C 0.93 -0.96 -0.96", "C 0.93 0.97 0.96"]}, "elastic_dipole_eV": {"HSE06": [-3.6, 5.3, 5.3, 0.0, 0.0, 0.0], "DD-r²SCAN": [-2.8, 5.7, 5.7, 0.0, 0.0, 0.0], "r²SCAN": [-3.4, 5.2, 5.2, 0.0, 0.0, 0.0]}, "relaxation_volume_Å3": {"HSE06": 0.8, "DD-r²SCAN": 1.0, "r²SCAN": 0.8}, "slopes_of_the_formation_energy": {"meV_per_%_of_biaxial_strain": {"(0 0 1), (0 1 0)": {"HSE06": -4, "DD-r²SCAN": -16, "r²SCAN": -7}, "(1 0 0)": {"HSE06": -116, "DD-r²SCAN": -120, "r²SCAN": -112}}, "meV_per_%_of_strain_under_uniaxial_stress": {"[1 1 0], [1 -1 0], [1 0 -1], [1 0 1]": {"HSE06": -2, "DD-r²SCAN": -8, "r²SCAN": -3}, "[0 1 1], [0 1 -1]": {"HSE06": -57, "DD-r²SCAN": -59, "r²SCAN": -55}}}}, {"charge": -1, "net_spin_μB": 3, "structure_in_HSE06": {"point_group_within_0.04_Å": "-43m", "in_words": "A site of C, which in the perfect crystal has 4 neighbours at a mean 1.53 Å, is empty, with 4 C at 1.63 Å from its middle. The largest moments, in μB, are 0.48 on C, 0.48 on C, 0.48 on C and 0.48 on C.", "nearest_atoms_Å": ["C 0.94 0.94 -0.94", "C 0.94 -0.94 0.94", "C -0.94 -0.94 -0.94", "C -0.94 0.94 0.94"]}, "elastic_dipole_eV": {"HSE06": [1.9, 1.9, 1.9, 0.0, 0.0, 0.0], "DD-r²SCAN": [2.0, 2.0, 2.0, 0.0, 0.0, 0.0], "r²SCAN": [1.9, 1.9, 1.9, 0.0, 0.0, 0.0]}, "relaxation_volume_Å3": {"HSE06": 0.7, "DD-r²SCAN": 0.7, "r²SCAN": 0.7}, "relaxation_volume_with_the_Fermi_level_at_the_conduction_band_Å3": {"HSE06": -0.2, "DD-r²SCAN": -0.2, "r²SCAN": -0.2}, "slopes_of_the_formation_energy": {"meV_per_%_of_biaxial_strain": {"(0 0 1), (0 1 0), (1 0 0)": {"HSE06": -34, "DD-r²SCAN": -35, "r²SCAN": -34}}, "meV_per_%_of_strain_under_uniaxial_stress": {"[1 1 0], [1 -1 0], [1 0 -1], [0 1 1], [1 0 1], [0 1 -1]": {"HSE06": -17, "DD-r²SCAN": -17, "r²SCAN": -17}}}}], "levels": [{"transition": "(+1/0)", "above_the_valence_band_eV": {"HSE06": 0.76, "DD-r²SCAN": 0.67, "r²SCAN": 0.35}, "growth_of_its_distance_from_the_valence_band_meV_per_GPa": {"HSE06": 1, "DD-r²SCAN": 1, "r²SCAN": 0}, "growth_of_its_distance_from_the_conduction_band_meV_per_GPa": {"HSE06": 4, "DD-r²SCAN": 4, "r²SCAN": 5}}, {"transition": "(0/-1)", "above_the_valence_band_eV": {"HSE06": 2.25, "DD-r²SCAN": 2.38, "r²SCAN": 1.8}, "growth_of_its_distance_from_the_valence_band_meV_per_GPa": {"HSE06": -1, "DD-r²SCAN": -2, "r²SCAN": -1}, "growth_of_its_distance_from_the_conduction_band_meV_per_GPa": {"HSE06": 6, "DD-r²SCAN": 7, "r²SCAN": 6}}], "agreement_of_the_methods": "Each of the defect's volumes and slopes has 3 methods. Of the 14 that aren't close to zero, they agree on every sign, and their range is a median 9% of the largest size.", "series_in_HSE06": {"hydrostatic_pressure": {"volume_change_%": [-1.5, 0.0, 1.5], "pressure_GPa": [7.27, 0.0, -6.85], "band_gap_eV": [5.365, 5.327, 5.29], "charge_+1": {"change_in_formation_energy_meV": [24, 0, -35], "the_same_at_the_conduction_band_meV": [62, 0, -72], "mean_distance_from_an_empty_site_of_C_to_its_neighbours_Å": [1.649, 1.666, 1.683]}, "charge_0": {"change_in_formation_energy_meV": [29, 0, -41], "mean_distance_from_an_empty_site_of_C_to_its_neighbours_Å": [1.636, 1.653, 1.67]}, "charge_-1": {"change_in_formation_energy_meV": [23, 0, -34], "mean_distance_from_an_empty_site_of_C_to_its_neighbours_Å": [1.618, 1.634, 1.65]}, "(+1/0)_above_the_valence_band_eV": [0.76, 0.755, 0.749], "(0/-1)_above_the_valence_band_eV": [2.242, 2.248, 2.255]}, "biaxial_strain_on_(0 0 1)_unless_another_is_named": {"strain_%": [-2.0, -1.0, 0.0, 1.0, 2.0], "stress_GPa": [-26.75, -12.89, 0.0, 11.97, 23.08], "volume_change_per_unit_strain": 1.76, "band_gap_eV": [5.068, 5.2, 5.327, 4.951, 4.59], "rise_of_the_valence_top_beyond_its_mean_slope_meV": [146, 69, 0, 130, 254], "what_spin–orbit_coupling_would_add_to_that_rise_meV": [0, 0, 0, -5, -5], "charge_+1": {"plane": ["(0 0 1)", "(0 0 1)", null, "(0 1 0)", "(0 1 0)"], "change_in_formation_energy_meV": [28, 52, 0, 40, 44], "the_same_at_the_conduction_band_meV": [-232, -75, 0, -336, -693], "mean_distance_from_an_empty_site_of_C_to_its_neighbours_Å": [1.617, 1.644, 1.666, 1.685, 1.705]}, "charge_0": {"plane": ["(0 0 1)", "(0 0 1)", null, "(1 0 0)", "(1 0 0)"], "change_in_formation_energy_meV": [-126, -26, 0, -128, -278], "mean_distance_from_an_empty_site_of_C_to_its_neighbours_Å": [1.606, 1.631, 1.653, 1.671, 1.689]}, "charge_-1": {"change_in_formation_energy_meV": [-142, -51, 0, -178, -381], "mean_distance_from_an_empty_site_of_C_to_its_neighbours_Å": [1.598, 1.616, 1.634, 1.653, 1.672]}, "(+1/0)_above_the_valence_band_eV": [0.602, 0.676, 0.755, 0.587, 0.433], "(0/-1)_above_the_valence_band_eV": [2.232, 2.223, 2.248, 2.197, 2.144]}, "uniaxial_stress_along_[1 1 0]_unless_another_is_named": {"strain_%": [-1.0, 0.0, 1.0], "stress_GPa": [-12.67, 0.0, 11.93], "volume_change_per_unit_strain": 0.87, "band_gap_eV": [5.246, 5.327, 5.129], "rise_of_the_valence_top_beyond_its_mean_slope_meV": [52, 0, 63], "what_spin–orbit_coupling_would_add_to_that_rise_meV": [-4, 0, -4], "charge_+1": {"direction": ["[1 0 1]", null, "[1 0 -1]"], "change_in_formation_energy_meV": [35, 0, -19], "the_same_at_the_conduction_band_meV": [-46, 0, -217], "mean_distance_from_an_empty_site_of_C_to_its_neighbours_Å": [1.655, 1.666, 1.674]}, "charge_0": {"direction": ["[1 1 0]", null, "[0 1 1]"], "change_in_formation_energy_meV": [-15, 0, -63], "mean_distance_from_an_empty_site_of_C_to_its_neighbours_Å": [1.642, 1.653, 1.662]}, "charge_-1": {"change_in_formation_energy_meV": [-44, 0, -87], "mean_distance_from_an_empty_site_of_C_to_its_neighbours_Å": [1.625, 1.634, 1.643]}, "(+1/0)_above_the_valence_band_eV": [0.705, 0.755, 0.711], "(0/-1)_above_the_valence_band_eV": [2.219, 2.248, 2.224]}}, "run_times": ["HSE06 relaxation and search for lower states of the perfect supercell, in the DFT code (256 atoms): 571 s on 8 vCPUs (AMD EPYC).", "HSE06 relaxation and search for lower states, in the DFT code, 3 runs (255 atoms): 26 to 37 s each on one H200.", "HSE06 relaxations and searches for lower states under strain of the perfect supercell, in the DFT code, 4 runs (256 atoms): 40 to 60 s each on one H200.", "HSE06 relaxations and searches for lower states under strain of the perfect supercell, in the DFT code, 4 runs (256 atoms): 32 to 60 s each on one H100.", "HSE06 relaxations and searches for lower states under strain, in the DFT code, 3 runs (255 atoms): 99 to 131 s each on one H200.", "r²SCAN relaxation and search for lower states of the perfect supercell, in the DFT code (256 atoms): 114 s on 8 vCPUs (AMD EPYC).", "r²SCAN relaxation, in the DFT code, 2 runs (255 atoms): 96 to 98 s each on 8 vCPUs (AMD EPYC).", "HSE06 relaxation, in the DFT code, 2 runs (255 atoms): 14 to 18 s each on one H200.", "DD-r²SCAN relaxation and search for lower states of the perfect supercell, in the DFT code (256 atoms): 37 s on one H200.", "DD-r²SCAN relaxation and search for lower states, in the DFT code, 3 runs (255 atoms): 32 to 38 s each on one H200.", "r²SCAN relaxation and search for lower states, in the DFT code, 3 runs (255 atoms): 220 to 274 s each on 8 vCPUs (AMD EPYC)."]}